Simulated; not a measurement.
{"subject": "Diffusion of the Co vacancy along the coincidence interface of B20 CoSi(001) with N-terminated TiN(111)", "series": ["Vacancies, alone or with a guest, diffusing along the coincidence interface of B20 CoSi(001) with N-terminated TiN(111), in which the moving element changes", "Diffusion of the Co vacancy along interfaces of CoSi (B20), in which the liner or cap changes"], "method": "Plane-wave PAW r²SCAN, at a cutoff of 510 eV, with no spin–orbit coupling, zero-point energy, tunnelling or entropy. The periodic cell has 249 sites and one defect, 8.8 Å from its images. Its size is fixed, as are the atoms at its second interface, 13.5 Å away through the CoSi and 8.8 Å on the other side. The perfect crystal's cell has 128 sites, and meshes that are about as dense. A learned potential proposed the defect's forms and the hops between them, some of several atoms at once, from 4.5 Å into the CoSi, where heights are negative, to 1.0 Å beyond the interface. An optimiser of ours then relaxed on r²SCAN's forces the forms that might be lowest, and the forms and saddles of the lowest routes, aiming at 0.03 eV/Å, on 3 k-points and with a Gaussian smearing of 0.25 eV. Those runs had no spin. Hops in which atoms pass from site to site in a ring round the cell, or that take an antisite about half its width from the rest of the defect, were left out. Each relaxed hop was traced from end to end, in steps that move no atom by more than about 1 Å, so a short one may have no points but its ends and its top. No frequencies were calculated. Each energy is a single point on 24 k-points, with a search for lower electronic states, extrapolated from a smearing of 0.15 eV. There the program solves a few k-points and interpolates to the rest, and the search's trials take a coarser mesh. The other methods are such single points on r²SCAN's deciding structures, on 24 k-points, scaled to their own volume of CoSi: PBEsol (480 eV, lengths × 1.0007) and RPBE (480 eV, lengths × 1.0174). Lengths, charges and moments are r²SCAN's. A route is a chain of hops that carries the defect on without end, at least partly along the named direction, and its migration barrier is its highest point over that defect's lowest form. Either element could hop into the vacancy, making antisites near it (up to three in the search's starts), so the defect is any such group that lacks one Co atom, and it travels whole. Routes that need a second vacancy are left out. The clean interface has the crystal's composition, and a strongly bound defect may mean that a real one doesn't. Each migration barrier counts from the lowest state in its own cell, so where the interface binds the mover it can have a higher one than the crystal and still carry more.", "known_errors": "In random cases without a gap, a second search, twice as hard and on another potential, changed the easiest direction's value by 0.03 eV on average (2% of the mean value), and by over 0.1 eV in 4 of 32, and the other direction's by 0.02 eV on average (1% of the mean value), and by over 0.1 eV in 3 of 32. In tests, mostly of metals' grain boundaries, a new search in a cell of about twice the area changed the easiest direction's value by 0.15 eV on average (8% of the mean value), and by over 0.1 eV in 7 of 12, and the other direction's by 0.13 eV on average (6% of the mean value), and by over 0.1 eV in 3 of 11. One ordered boundary or interface at 0 K isn't a real one, which is more disordered and has many routes. ", "lab_check": "This sort missed its lab check, of activation energies along wires' interfaces. Differences between liners or caps were off by 0.39 eV, or 128% of their measured size. Real liners and caps are often amorphous, and ours are crystals.", "clean_interface": {"method": "r²SCAN", "surface_cells_of_wire_and_partner": [6, 15], "angle_between_their_shortest_lattice_vectors_deg": 0.0, "wire_strain_percent": 0, "partner_principal_strains_percent": [1.5, -2.4], "wire_thickness_A": 13.5, "partner_thickness_A": 8.8, "wire_atoms_in_a_full_layer": 24, "wire_atoms_added_at_the_interface": 0, "wires_outer_layers": [{"atoms": 24, "spacing_from_the_partners_first_layer_A": 2.03}], "pairs_across_the_interface": {"Co-N": {"shortest_A": 1.83, "within_2.36_A": {"pairs_per_nm2": 7.8, "mean_A": 1.98}}, "Co-Ti": {"shortest_A": 2.67, "within_3.43_A": {"pairs_per_nm2": 9.5, "mean_A": 3.05}}, "Si-N": {"shortest_A": 1.73, "within_2.18_A": {"pairs_per_nm2": 6.9, "mean_A": 1.8}}, "Si-Ti": {"shortest_A": 2.82, "within_3.25_A": {"pairs_per_nm2": 9.5, "mean_A": 3.06}}}, "work_of_separation_J_m2": 1.67, "work_of_adhesion_against_a_perfect_face_J_m2": 1.67, "work_of_parting_one_layer_within_the_wire_J_m2": 3.31, "doubts": ["Some of these results are doubtful; see the notes after them."], "found_by": "learned potentials' searches over translations and the number of the wire's formula units, with the lowest forms relaxed in r²SCAN. The orientation and termination were chosen, and the interface was kept sharp.", "notes_on_the_results": {"doubts": ["It has an electronic state 0.53 eV a cell below the one in which it was relaxed."]}}, "doubts": ["Some of these results are doubtful; see the notes after them."], "in_the_perfect_crystal": [{"defect": "the Co vacancy", "searched": {"PET-OMAT": {"starts": 277, "forms": 119, "paths": 27}, "r²SCAN": {"forms": 8, "paths": 1}}, "forms": [{"form": "A", "emptiest_Co_site_before_it_was_emptied": {"neighbours_A": {"Si": [2.29, 2.31, 2.31, 2.31, 2.4, 2.4, 2.4], "Co": [2.7, 2.7, 2.7, 2.7, 2.7, 2.7]}, "next_atom_beyond_those_A": 3.59, "Voronoi_volume_A3": 10.5}, "nearest_atom_to_that_site_now_A": 2.19, "over_the_lowest_form_eV": {"r²SCAN": 0.0}}, {"form": "B", "antisites": ["Co on Si, 2.4 Å from the empty site", "Si on Co, 2.7 Å from the empty site"], "element_of_the_empty_site": "Co", "emptiest_Co_site_before_it_was_emptied": {"neighbours_A": {"Si": [2.29, 2.31, 2.31, 2.31, 2.4, 2.4, 2.4], "Co": [2.7, 2.7, 2.7, 2.7, 2.7, 2.7]}, "next_atom_beyond_those_A": 3.59, "Voronoi_volume_A3": 10.5}, "nearest_atom_to_that_site_now_A": 2.13, "over_the_lowest_form_eV": {"r²SCAN": 3.42}}, {"form": "C", "antisites": ["Co on Si, 2.4 Å from the empty site", "Si on Co, 2.7 Å from the empty site"], "element_of_the_empty_site": "Co", "emptiest_Co_site_before_it_was_emptied": {"neighbours_A": {"Si": [2.29, 2.31, 2.31, 2.31, 2.4, 2.4, 2.4], "Co": [2.7, 2.7, 2.7, 2.7, 2.7, 2.7]}, "next_atom_beyond_those_A": 3.59, "Voronoi_volume_A3": 10.5}, "nearest_atom_to_that_site_now_A": 2.03, "over_the_lowest_form_eV": {"r²SCAN": 3.43}}, {"form": "D", "antisites": ["Si on Co, 4.5 Å from the empty site"], "element_of_the_empty_site": "Si", "emptiest_Si_site_before_it_was_emptied": {"neighbours_A": {"Co": [2.29, 2.31, 2.31, 2.31, 2.4, 2.4, 2.4], "Si": [2.71, 2.71, 2.71, 2.71, 2.71, 2.71]}, "next_atom_beyond_those_A": 3.59, "Voronoi_volume_A3": 10.6}, "nearest_atom_to_that_site_now_A": 2.33, "over_the_lowest_form_eV": {"r²SCAN": 3.54}}, {"form": "E", "antisites": ["Si on Co, 4.2 Å from the empty site"], "element_of_the_empty_site": "Si", "emptiest_Si_site_before_it_was_emptied": {"neighbours_A": {"Co": [2.29, 2.31, 2.31, 2.31, 2.4, 2.4, 2.4], "Si": [2.71, 2.71, 2.71, 2.71, 2.71, 2.71]}, "next_atom_beyond_those_A": 3.59, "Voronoi_volume_A3": 10.6}, "nearest_atom_to_that_site_now_A": 2.35, "over_the_lowest_form_eV": {"r²SCAN": 3.59}}, {"form": "F", "antisites": ["Co on Si, 2.4 Å from the empty site", "Si on Co, 3.9 Å from the empty site"], "element_of_the_empty_site": "Co", "emptiest_Co_site_before_it_was_emptied": {"neighbours_A": {"Si": [2.29, 2.31, 2.31, 2.31, 2.4, 2.4, 2.4], "Co": [2.7, 2.7, 2.7, 2.7, 2.7, 2.7]}, "next_atom_beyond_those_A": 3.59, "Voronoi_volume_A3": 10.5}, "nearest_atom_to_that_site_now_A": 2.14, "over_the_lowest_form_eV": {"r²SCAN": 3.67}}], "main_hops": [{"hop": 1, "between_forms": ["A", "A"], "atoms_that_move_A": [["Co", 2.61]], "Co_at_the_top": {"neighbours_A": {"Si": [2.07, 2.24, 2.27, 2.29, 2.38], "Co": [2.38]}, "next_atom_beyond_those_A": 2.94, "Voronoi_volume_A3": 12.6, "Bader_charge_e": -0.63, "moment_muB": 0.81}, "top_over_its_two_ends_eV": {"r²SCAN": [3.4, 3.4]}, "top_over_the_lowest_form_eV": {"r²SCAN": 3.4}}], "lowest_route_in_any_direction": {"hops_in_a_repeat": 2, "repeat_A": 4.38, "highest_hop": 1, "migration_barrier_eV": {"r²SCAN": 3.4, "PBEsol": 3.3, "RPBE": 3.02}}}], "at_the_interface": [{"defect": "the Co vacancy", "searched": {"PET-OMAT": {"starts": 808, "forms": 319, "paths": 797}, "r²SCAN": {"forms": 19, "paths": 17, "further_tops_looked_at": 15}}, "forms": [{"form": "A", "emptiest_Co_site_before_it_was_emptied": {"height_A": -0.75, "neighbours_A": {"N": [1.87, 2.54], "Si": [2.21, 2.32, 2.42, 2.42]}, "next_atom_beyond_those_A": 2.64, "Voronoi_volume_A3": 10.9}, "nearest_atom_to_that_site_now_A": 1.41, "host_atoms_well_off_their_sites": 1, "over_the_lowest_form_eV": {"r²SCAN": 0.0}}, {"form": "B", "emptiest_Co_site_before_it_was_emptied": {"height_A": -0.75, "neighbours_A": {"N": [2.05, 2.09]}, "next_atom_beyond_those_A": 2.32, "Voronoi_volume_A3": 10.5}, "nearest_atom_to_that_site_now_A": 2.15, "over_the_lowest_form_eV": {"r²SCAN": 0.13}}, {"form": "C", "emptiest_Co_site_before_it_was_emptied": {"height_A": -0.89, "neighbours_A": {"N": [1.94], "Si": [2.21, 2.29, 2.35, 2.38, 2.42], "Co": [2.57]}, "next_atom_beyond_those_A": 2.6, "Voronoi_volume_A3": 10.5}, "nearest_atom_to_that_site_now_A": 1.39, "host_atoms_well_off_their_sites": 1, "over_the_lowest_form_eV": {"r²SCAN": 0.25}}, {"form": "D", "emptiest_Co_site_before_it_was_emptied": {"height_A": -0.76, "neighbours_A": {"N": [2.05, 2.12], "Si": [2.25, 2.33, 2.42, 2.47]}, "next_atom_beyond_those_A": 2.62, "Voronoi_volume_A3": 10.7}, "nearest_atom_to_that_site_now_A": 2.11, "over_the_lowest_form_eV": {"r²SCAN": 0.27}}, {"form": "E", "antisites": ["Si on Co, 2.3 Å from the empty site"], "atoms_between_sites": ["Si"], "element_of_the_empty_site": "Si", "emptiest_Si_site_before_it_was_emptied": {"height_A": -0.76, "neighbours_A": {"N": [1.83]}, "next_atom_beyond_those_A": 2.31, "Voronoi_volume_A3": 10.8}, "nearest_atom_to_that_site_now_A": 1.36, "host_atoms_well_off_their_sites": 1, "over_the_lowest_form_eV": {"r²SCAN": 0.3}}, {"form": "F", "emptiest_Co_site_before_it_was_emptied": {"height_A": -0.76, "neighbours_A": {"N": [2.05, 2.12], "Si": [2.25, 2.33, 2.42, 2.47]}, "next_atom_beyond_those_A": 2.62, "Voronoi_volume_A3": 10.7}, "nearest_atom_to_that_site_now_A": 2.1, "host_atoms_well_off_their_sites": 1, "over_the_lowest_form_eV": {"r²SCAN": 0.46}}, {"form": "G", "emptiest_Co_site_before_it_was_emptied": {"height_A": -1.97, "neighbours_A": {"Si": [2.19, 2.23, 2.27, 2.29, 2.31, 2.41], "Co": [2.57, 2.59, 2.64, 2.71, 2.74]}, "next_atom_beyond_those_A": 3.08, "Voronoi_volume_A3": 10.8}, "nearest_atom_to_that_site_now_A": 2.03, "over_the_lowest_form_eV": {"r²SCAN": 0.5}}, {"form": "H", "emptiest_Co_site_before_it_was_emptied": {"height_A": -1.9, "neighbours_A": {"Si": [2.2, 2.2, 2.29, 2.3, 2.33, 2.48], "Co": [2.61, 2.61, 2.65]}, "next_atom_beyond_those_A": 2.82, "Voronoi_volume_A3": 11.2}, "nearest_atom_to_that_site_now_A": 2.01, "over_the_lowest_form_eV": {"r²SCAN": 0.61}}, {"form": "I", "emptiest_Co_site_before_it_was_emptied": {"height_A": -1.96, "neighbours_A": {"Si": [2.19, 2.22, 2.26, 2.32, 2.33, 2.42], "Co": [2.57, 2.57, 2.63, 2.65, 2.83]}, "next_atom_beyond_those_A": 3.12, "Voronoi_volume_A3": 10.8}, "nearest_atom_to_that_site_now_A": 2.07, "over_the_lowest_form_eV": {"r²SCAN": 0.63}}, {"form": "J", "emptiest_Co_site_before_it_was_emptied": {"height_A": -3.05, "neighbours_A": {"Si": [2.28, 2.29, 2.34, 2.36, 2.37, 2.4, 2.42], "Co": [2.64, 2.69, 2.7, 2.73, 2.74, 2.76]}, "next_atom_beyond_those_A": 3.54, "Voronoi_volume_A3": 10.6}, "nearest_atom_to_that_site_now_A": 2.14, "over_the_lowest_form_eV": {"r²SCAN": 0.72}}, {"form": "K", "emptiest_Co_site_before_it_was_emptied": {"height_A": -3.05, "neighbours_A": {"Si": [2.28, 2.29, 2.34, 2.36, 2.37, 2.4, 2.42], "Co": [2.64, 2.69, 2.7, 2.73, 2.74, 2.76]}, "next_atom_beyond_those_A": 3.54, "Voronoi_volume_A3": 10.6}, "nearest_atom_to_that_site_now_A": 2.08, "over_the_lowest_form_eV": {"r²SCAN": 1.19}}, {"form": "L", "emptiest_Co_site_before_it_was_emptied": {"height_A": -0.75, "neighbours_A": {"N": [1.87, 2.54], "Si": [2.21, 2.32, 2.42, 2.42]}, "next_atom_beyond_those_A": 2.64, "Voronoi_volume_A3": 10.9}, "nearest_atom_to_that_site_now_A": 1.58, "host_atoms_well_off_their_sites": 1, "over_the_lowest_form_eV": {"r²SCAN": 2.12}}, {"form": "M", "emptiest_Co_site_before_it_was_emptied": {"height_A": -1.9, "neighbours_A": {"Si": [2.2, 2.2, 2.29, 2.3, 2.33, 2.48], "Co": [2.61, 2.61, 2.65]}, "next_atom_beyond_those_A": 2.82, "Voronoi_volume_A3": 11.2}, "nearest_atom_to_that_site_now_A": 1.99, "host_atoms_well_off_their_sites": 1, "over_the_lowest_form_eV": {"r²SCAN": 2.24}}], "main_hops": [{"hop": 1, "between_forms": ["J", "G"], "atoms_that_move_A": [["Co", 2.53]], "Co_at_the_top": {"height_A": -1.65, "neighbours_A": {"Si": [2.25, 2.26, 2.31, 2.42], "N": [2.52], "Co": [2.63]}, "next_atom_beyond_those_A": 2.83, "Voronoi_volume_A3": 13.8, "Bader_charge_e": 0.02, "moment_muB": -1.37}, "top_over_its_two_ends_eV": {"r²SCAN": [1.11, 1.33]}, "top_over_the_lowest_form_eV": {"r²SCAN": 1.84}}, {"hop": 2, "between_forms": ["A", "H"], "atoms_that_move_A": [["Co", 2.85], ["Si", 0.96]], "Co_at_the_top": {"height_A": -0.71, "neighbours_A": {"N": [2.06, 2.33, 2.43], "Si": [2.18, 2.34, 2.38], "Ti": [2.63]}, "next_atom_beyond_those_A": 2.89, "Voronoi_volume_A3": 12.8, "Bader_charge_e": 0.23, "moment_muB": 1.62}, "top_over_its_two_ends_eV": {"r²SCAN": [2.01, 1.41]}, "top_over_the_lowest_form_eV": {"r²SCAN": 2.01}}, {"hop": 3, "between_forms": ["I", "B"], "atoms_that_move_A": [["Co", 2.77]], "Co_at_the_top": {"height_A": -0.47, "neighbours_A": {"N": [1.91, 1.96], "Si": [2.13, 2.22]}, "next_atom_beyond_those_A": 2.45, "Voronoi_volume_A3": 12.0, "Bader_charge_e": 0.06, "moment_muB": 0.99}, "top": "A saddle that converged only to 0.13 eV/Å.", "top_over_its_two_ends_eV": {"r²SCAN": [1.39, 1.89]}, "top_over_the_lowest_form_eV": {"r²SCAN": 2.02}}, {"hop": 4, "between_forms": ["G", "D"], "atoms_that_move_A": [["Co", 2.86]], "Co_at_the_top": {"height_A": -0.7, "neighbours_A": {"N": [1.96, 2.05], "Si": [2.15, 2.28, 2.38], "Ti": [2.56]}, "next_atom_beyond_those_A": 2.91, "Voronoi_volume_A3": 12.7, "Bader_charge_e": 0.07, "moment_muB": -1.19}, "top_over_its_two_ends_eV": {"r²SCAN": [1.59, 1.82]}, "top_over_the_lowest_form_eV": {"r²SCAN": 2.09}}, {"hop": 5, "between_forms": ["B", "K"], "atoms_that_move_A": [["Co", 2.68]], "Co_at_the_top": {"height_A": -1.95, "neighbours_A": {"Si": [2.17, 2.2, 2.3, 2.33, 2.52, 2.66], "Co": [2.35]}, "next_atom_beyond_those_A": 3.01, "Voronoi_volume_A3": 12.8, "Bader_charge_e": -0.61, "moment_muB": 0.65}, "top_over_its_two_ends_eV": {"r²SCAN": [1.99, 0.93]}, "top_over_the_lowest_form_eV": {"r²SCAN": 2.12}}, {"hop": 6, "between_forms": ["A", "L"], "atoms_that_move_A": [["Co", 1.49], ["Si", 0.98]], "Co_at_the_top": {"height_A": -1.15, "neighbours_A": {"Si": [2.12, 2.28, 2.28, 2.4], "N": [2.2]}, "next_atom_beyond_those_A": 2.68, "Voronoi_volume_A3": 12.4, "Bader_charge_e": -0.29, "moment_muB": 0.97}, "top_over_its_two_ends_eV": {"r²SCAN": [2.33, 0.22]}, "top_over_the_lowest_form_eV": {"r²SCAN": 2.33}}, {"hop": 7, "between_forms": ["M", "H"], "atoms_that_move_A": [["Co", 1.83]], "Co_at_the_top": {"height_A": -0.42, "neighbours_A": {"N": [1.89, 2.09], "Si": [2.15, 2.23]}, "next_atom_beyond_those_A": 2.47, "Voronoi_volume_A3": 11.8, "Bader_charge_e": 0.05, "moment_muB": 1.17}, "top_over_its_two_ends_eV": {"r²SCAN": [0.18, 1.81]}, "top_over_the_lowest_form_eV": {"r²SCAN": 2.41}}, {"hop": 8, "between_forms": ["C", "M"], "atoms_that_move_A": [["Co", 1.94], ["Si", 0.9]], "Co_at_the_top": {"height_A": -0.2, "neighbours_A": {"N": [1.97, 2.0, 2.0], "Si": [2.17, 2.24, 2.36]}, "next_atom_beyond_those_A": 2.67, "Voronoi_volume_A3": 11.0, "Bader_charge_e": 0.06, "moment_muB": 0.99}, "top_over_its_two_ends_eV": {"r²SCAN": [2.23, 0.25]}, "top_over_the_lowest_form_eV": {"r²SCAN": 2.49}}], "lowest_route_along_[100]": {"hops_in_a_repeat": 9, "repeat_A": {"[100]": 8.76, "[010]": 0.0}, "highest_hop": 5, "migration_barrier_eV": {"r²SCAN": 2.12, "PBEsol": 2.03, "RPBE": 1.78}}, "lowest_route_along_[010]": {"hops_in_a_repeat": 9, "repeat_A": {"[100]": 4.38, "[010]": 13.14}, "highest_hop": 8, "migration_barrier_eV": {"r²SCAN": 2.49, "PBEsol": 2.17, "RPBE": 2.32}}}], "result": {"in the perfect crystal": {"migration_barrier_eV": {"r²SCAN": 3.4, "PBEsol": 3.3, "RPBE": 3.02}}, "along [100]": {"migration_barrier_eV": {"r²SCAN": 2.12, "PBEsol": 2.03, "RPBE": 1.78}}, "along [010]": {"migration_barrier_eV": {"r²SCAN": 2.49, "PBEsol": 2.17, "RPBE": 2.32}}, "segregation_energy_eV_negative_if_bound": {"r²SCAN": -0.82, "PBEsol": -0.82, "RPBE": -0.75}, "easiest_top_over_the_lowest_state_in_the_perfect_crystal_eV": {"r²SCAN": 1.31, "PBEsol": 1.22, "RPBE": 1.03}, "easiest_direction_less_the_perfect_crystal_eV": {"r²SCAN": -1.27, "PBEsol": -1.27, "RPBE": -1.24}, "agreement": "The methods agree on the sign. In r²SCAN, PBEsol and RPBE the migration barrier is lower along the interface. They span 0.03 eV, or 2% of the largest.", "with_the_segregation_energy_counted": {"about": "That difference plus the segregation energy is the change in the activation energy of the flux that this defect carries, while it's dilute and in equilibrium with the perfect crystal. A strongly bound one soon fills its sites, and then gains less. Another defect may carry more.", "easiest_direction_less_the_perfect_crystal_eV": {"r²SCAN": -2.09, "PBEsol": -2.09, "RPBE": -1.99}, "agreement": "The methods agree on the sign. In r²SCAN, PBEsol and RPBE that flux has a lower activation energy along the interface. They span 0.10 eV, or 5% of the largest."}, "log10_rates": {"about": "The common logarithm of (kT/h) exp(−E/kT), per second, with that migration barrier as E. The prefactor is assumed, and entropies and correlation are left out, so it may be off by a few powers of ten. It's for a defect that is already there.", "at_100_C": {"easiest direction": {"r²SCAN": -15.7, "PBEsol": -14.5, "RPBE": -11.2, "spread": 4.5}, "perfect crystal": {"r²SCAN": -33.0, "PBEsol": -31.7, "RPBE": -27.9, "spread": 5.1}}, "at_400_C": {"easiest direction": {"r²SCAN": -2.7, "PBEsol": -2.1, "RPBE": -0.2, "spread": 2.5}, "perfect crystal": {"r²SCAN": -12.3, "PBEsol": -11.6, "RPBE": -9.5, "spread": 2.8}}}}, "structures": {"of": "the Co vacancy, at the interface, relaxed in r²SCAN", "cell_A": [[8.7644, 0.0, 0.0], [-4.3822, 13.1466, 0.0], [0.7467, -0.1852, 22.2947]], "interface_at_z_A": 11.15, "symbols": "Si Si Si Si Si Si Si Si Si Si Si Si Ti Ti Ti Ti Ti Ti Ti Ti Ti Ti Ti Ti Ti Ti Ti N N N N N N N N N N N N N N N Co Co Co Co Co Co Co Co Co Co Co Co Si Si Si Si Si Si Si Si Si Si Si Si Si Si Si Si Si Si Si Si Si Si Si Si Si Si Si Si Si Si Si Si Si Si Si Si Si Si Si Si Si Si Si Si Si Si Si Si Si Si Si Si Si Si Si Si Si Si Si Si N N N N N N N N N N N N N N N Ti Ti Ti Ti Ti Ti Ti Ti Ti Ti Ti Ti Ti Ti Ti N N N N N N N N N N N N N N N Ti Ti Ti Ti Ti Ti Ti Ti Ti Ti Ti Ti Ti Ti Ti N N N N N N N N N N N N N N N Co Co Co Co Co Co Co Co Co Co Co Co Co Co Co Co Co Co Co Co Co Co Co Co Co Co Co Co Co Co Co Co Co Co Co Co Co Co Co Co Co Co Co Co Co Co Co Co Co Co Co Co Co Co Co Co Co Co Co", "lowest_form_A": [[-3.1, 11.27, 20.81], [1.3, 2.8, 20.68], [1.28, 7.08, 20.81], [0.89, 11.25, 20.68], [5.29, 2.73, 20.65], [5.33, 7.13, 20.63], [4.17, 0.26, 21.62], [4.19, 4.74, 21.66], [4.22, 9.08, 21.67], [8.55, 0.3, 20.89], [-0.21, 4.94, 20.76], [-0.11, 9.06, 21.65], [0.03, 7.05, 18.05], [7.4, 4.31, 18.06], [-1.31, 9.66, 18.14], [5.98, 6.96, 17.9], [4.49, 4.38, 17.97], [-2.78, 12.29, 18.07], [4.48, 9.56, 18.07], [3.06, 6.92, 18.03], [1.6, 4.38, 18.03], [0.09, 1.75, 17.89], [3.06, 12.15, 18.19], [1.58, 9.6, 18.06], [6.02, 1.68, 18.02], [0.12, 12.3, 17.92], [3.07, 1.72, 18.06], [-1.41, 7.95, 19.09], [5.95, 5.24, 18.94], [-2.85, 10.47, 19.24], [4.56, 7.7, 19.06], [3.01, 5.2, 19.04], [8.91, 0.1, 19.11], [3.03, 10.43, 19.18], [1.57, 7.88, 19.21], [0.08, 5.27, 19.01], [7.46, 2.6, 19.04], [5.96, -0.02, 18.96], [0.19, 10.66, 19.1], [4.57, 2.64, 19.04], [3.08, 0.03, 19.01], [1.53, 2.6, 18.97], [2.19, 0.26, 20.64], [2.17, 4.98, 20.78], [2.13, 9.24, 20.64], [6.23, 0.25, 20.74], [6.24, 5.01, 20.77], [-2.13, 9.06, 20.65], [-1.06, 11.27, 21.85], [3.29, 2.58, 21.79], [3.35, 7.0, 21.85], [3.39, 11.31, 21.54], [7.63, 2.66, 21.03], [-0.96, 6.96, 21.7], [-3.15, 12.87, 0.64], [1.22, 4.1, 0.64], [1.28, 8.49, 0.72], [1.31, 12.82, 0.62], [5.75, 4.08, 0.55], [5.68, 8.43, 0.68], [-1.7, 10.62, 1.58], [2.66, 1.85, 1.49], [2.67, 6.24, 1.56], [2.65, 10.68, 1.48], [7.01, 1.87, 1.3], [-1.7, 6.21, 1.46], [4.84, 11.46, 2.88], [0.44, 2.66, 2.83], [0.47, 7.06, 2.89], [0.47, 11.47, 2.89], [4.86, 2.67, 2.83], [4.86, 7.06, 2.88], [3.47, 0.49, 3.69], [3.48, 4.86, 3.68], [3.46, 9.28, 3.72], [7.83, 0.51, 3.66], [-0.91, 4.86, 3.67], [-0.9, 9.26, 3.72], [-3.12, 12.82, 5.06], [1.27, 4.05, 5.03], [1.28, 8.46, 5.08], [1.27, 12.82, 5.1], [5.66, 4.03, 5.03], [5.67, 8.46, 5.07], [-1.71, 10.65, 5.93], [2.65, 1.84, 5.86], [2.65, 6.26, 5.87], [2.63, 10.66, 5.92], [7.02, 1.85, 5.88], [-1.72, 6.26, 5.86], [4.88, 11.51, 7.27], [0.47, 2.68, 7.18], [0.47, 7.11, 7.29], [0.42, 11.44, 7.45], [4.82, 2.63, 7.28], [4.85, 7.08, 7.19], [3.44, 0.47, 8.16], [3.45, 4.81, 8.03], [3.41, 9.24, 8.11], [7.82, 0.38, 8.12], [-0.9, 4.89, 8.06], [-0.85, 9.25, 8.2], [-3.74, 12.85, 10.23], [1.31, 4.06, 9.39], [1.22, 8.2, 10.26], [1.14, 12.79, 10.16], [5.63, 4.07, 9.37], [5.62, 8.43, 9.39], [-2.06, 10.47, 10.38], [2.24, 1.82, 10.33], [2.7, 6.03, 10.23], [2.74, 10.32, 10.35], [7.06, 1.95, 10.21], [6.76, 6.01, 10.39], [7.39, 2.62, 11.8], [1.62, 13.07, 11.88], [6.02, 5.42, 11.96], [4.5, 2.68, 11.83], [3.06, -0.02, 12.08], [4.47, 7.93, 11.99], [3.02, 5.24, 11.82], [1.64, 2.47, 11.92], [8.94, -0.12, 11.93], [3.02, 10.54, 12.04], [1.55, 7.85, 12.0], [0.06, 5.17, 11.95], [0.17, 10.53, 11.99], [-1.34, 7.88, 12.09], [-2.74, 10.48, 12.02], [0.15, 3.47, 12.89], [7.45, 0.82, 13.0], [-1.31, 6.16, 13.12], [5.94, 3.55, 12.97], [4.53, 0.98, 12.84], [5.96, 8.75, 13.05], [4.52, 6.2, 12.97], [3.05, 3.5, 12.98], [1.61, 0.84, 13.1], [4.54, 11.38, 13.06], [3.06, 8.74, 13.01], [1.52, 6.09, 13.01], [1.58, 11.39, 13.09], [0.1, 8.82, 12.96], [-1.28, 11.43, 13.01], [7.43, 4.34, 14.26], [5.96, 1.75, 14.2], [5.95, 7.02, 14.32], [4.5, 4.4, 14.23], [3.08, 1.75, 14.27], [4.5, 9.63, 14.33], [3.02, 7.0, 14.28], [1.57, 4.34, 14.25], [0.12, 1.72, 14.26], [3.07, 12.26, 14.29], [1.58, 9.63, 14.35], [0.14, 7.0, 14.33], [0.14, 12.25, 14.33], [-1.32, 9.64, 14.35], [-2.79, 12.23, 14.34], [0.12, 5.2, 15.53], [7.43, 2.63, 15.43], [-1.32, 7.9, 15.53], [5.95, 5.26, 15.48], [4.53, 2.6, 15.46], [-2.79, 10.5, 15.58], [4.47, 7.88, 15.53], [3.05, 5.25, 15.46], [1.58, 2.61, 15.47], [8.88, -0.05, 15.56], [3.06, 10.51, 15.58], [1.58, 7.88, 15.53], [5.99, 0.02, 15.48], [0.12, 10.49, 15.56], [3.06, -0.01, 15.51], [-1.32, 6.12, 16.71], [5.97, 3.49, 16.67], [5.97, 8.77, 16.76], [4.48, 6.1, 16.71], [3.04, 3.49, 16.69], [4.5, 11.36, 16.82], [3.03, 8.73, 16.8], [1.56, 6.12, 16.73], [0.11, 3.5, 16.69], [7.43, 0.86, 16.69], [1.61, 11.39, 16.75], [0.11, 8.78, 16.79], [4.51, 0.9, 16.71], [-1.35, 11.39, 16.76], [1.6, 0.86, 16.73], [4.8, 10.55, 0.63], [0.27, 1.77, 0.31], [0.4, 6.2, 0.64], [0.44, 10.61, 0.64], [4.81, 1.88, 0.52], [4.81, 6.25, 0.68], [-0.84, 12.79, 1.56], [3.57, 4.0, 1.55], [3.55, 8.42, 1.6], [3.52, 12.78, 1.53], [-0.86, 3.96, 1.55], [-0.84, 8.38, 1.58], [1.31, 0.56, 2.8], [1.32, 4.91, 2.82], [1.33, 9.34, 2.85], [5.72, 0.56, 2.78], [5.73, 4.9, 2.8], [5.71, 9.32, 2.85], [-1.78, 11.5, 3.76], [2.59, 2.72, 3.71], [2.6, 7.12, 3.75], [2.6, 11.52, 3.74], [6.97, 2.72, 3.72], [-1.77, 7.12, 3.74], [4.78, 10.6, 5.04], [0.39, 1.81, 4.98], [0.41, 6.2, 5.01], [0.4, 10.61, 5.04], [4.8, 1.8, 5.0], [4.79, 6.2, 5.0], [-0.86, 12.76, 5.97], [3.52, 3.98, 5.9], [3.51, 8.41, 5.93], [3.49, 12.76, 5.94], [-0.87, 4.01, 5.9], [-0.86, 8.41, 5.96], [1.36, 0.54, 7.14], [1.34, 4.93, 7.17], [1.32, 9.36, 7.2], [5.71, 0.53, 7.24], [5.72, 4.9, 7.14], [5.74, 9.32, 7.2], [-1.77, 11.45, 8.22], [2.6, 2.68, 8.13], [2.58, 7.13, 8.12], [2.41, 11.56, 8.48], [6.98, 2.79, 8.09], [-1.78, 7.07, 8.07], [4.74, 10.62, 9.25], [0.29, 1.78, 9.21], [0.47, 6.17, 9.34], [0.29, 10.48, 9.99], [4.82, 1.81, 9.54], [4.76, 6.14, 9.19], [-1.22, 12.84, 10.28], [3.54, 3.87, 10.39], [3.61, 8.14, 10.28], [-0.7, 4.08, 10.39], [-1.1, 8.13, 10.26]], "top_of_the_easiest_route_A": [[-3.1, 11.27, 20.81], [1.3, 2.8, 20.68], [1.28, 7.08, 20.81], [0.89, 11.25, 20.68], [5.29, 2.73, 20.65], [5.33, 7.13, 20.63], [4.17, 0.26, 21.62], [4.19, 4.74, 21.66], [4.22, 9.08, 21.67], [8.55, 0.3, 20.89], [-0.21, 4.94, 20.76], [-0.11, 9.06, 21.65], [0.03, 7.05, 18.05], [7.4, 4.31, 18.06], [-1.31, 9.66, 18.14], [5.98, 6.96, 17.9], [4.49, 4.38, 17.97], [-2.78, 12.29, 18.07], [4.48, 9.56, 18.07], [3.06, 6.92, 18.03], [1.6, 4.38, 18.03], [0.09, 1.75, 17.89], [3.06, 12.15, 18.19], [1.58, 9.6, 18.06], [6.02, 1.68, 18.02], [0.12, 12.3, 17.92], [3.07, 1.72, 18.06], [-1.41, 7.95, 19.09], [5.95, 5.24, 18.94], [-2.85, 10.47, 19.24], [4.56, 7.7, 19.06], [3.01, 5.2, 19.04], [8.91, 0.1, 19.11], [3.03, 10.43, 19.18], [1.57, 7.88, 19.21], [0.08, 5.27, 19.01], [7.46, 2.6, 19.04], [5.96, -0.02, 18.96], [0.19, 10.66, 19.1], [4.57, 2.64, 19.04], [3.08, 0.03, 19.01], [1.53, 2.6, 18.97], [2.19, 0.26, 20.64], [2.17, 4.98, 20.78], [2.13, 9.24, 20.64], [6.23, 0.25, 20.74], [6.24, 5.01, 20.77], [-2.13, 9.06, 20.65], [-1.06, 11.27, 21.85], [3.29, 2.58, 21.79], [3.35, 7.0, 21.85], [3.39, 11.31, 21.54], [7.63, 2.66, 21.03], [-0.96, 6.96, 21.7], [-3.15, 12.87, 0.63], [1.22, 4.1, 0.64], [1.28, 8.49, 0.72], [1.31, 12.82, 0.61], [5.75, 4.08, 0.54], [5.68, 8.43, 0.67], [-1.7, 10.61, 1.57], [2.67, 1.84, 1.48], [2.67, 6.24, 1.55], [2.65, 10.67, 1.47], [7.01, 1.86, 1.29], [-1.7, 6.2, 1.45], [4.84, 11.45, 2.86], [0.45, 2.65, 2.8], [0.47, 7.06, 2.86], [0.48, 11.46, 2.88], [4.87, 2.66, 2.81], [4.87, 7.05, 2.87], [3.48, 0.48, 3.68], [3.48, 4.86, 3.65], [3.47, 9.27, 3.7], [7.85, 0.49, 3.64], [-0.9, 4.85, 3.65], [-0.9, 9.25, 3.71], [-3.1, 12.8, 5.04], [1.27, 4.03, 5.01], [1.28, 8.45, 5.07], [1.28, 12.8, 5.06], [5.68, 4.03, 5.0], [5.67, 8.43, 5.05], [-1.7, 10.62, 5.9], [2.66, 1.83, 5.81], [2.62, 6.26, 5.82], [2.64, 10.64, 5.91], [7.05, 1.84, 5.86], [-1.71, 6.24, 5.85], [4.85, 11.44, 7.24], [0.52, 2.69, 7.19], [0.46, 7.1, 7.29], [0.46, 11.44, 7.44], [4.84, 2.64, 7.27], [4.85, 7.06, 7.17], [3.48, 0.46, 8.12], [3.43, 4.94, 7.82], [3.41, 9.18, 8.1], [7.86, 0.44, 8.1], [-0.93, 4.86, 8.06], [-0.84, 9.2, 8.19], [-3.07, 12.84, 9.36], [1.26, 3.99, 9.25], [1.23, 8.13, 10.21], [1.32, 12.77, 10.2], [5.56, 3.96, 9.34], [5.61, 8.36, 9.4], [-2.01, 10.42, 10.35], [3.13, 1.84, 10.99], [2.79, 5.65, 10.23], [2.77, 10.31, 10.35], [7.17, 1.8, 10.23], [6.74, 5.93, 10.36], [7.38, 2.62, 11.8], [1.58, 13.02, 11.98], [6.0, 5.39, 11.95], [4.43, 2.56, 12.01], [3.08, 0.16, 11.95], [4.49, 7.94, 11.99], [2.98, 5.28, 11.94], [1.73, 2.51, 11.95], [8.94, -0.04, 12.01], [3.0, 10.51, 12.06], [1.58, 7.86, 11.95], [0.04, 5.17, 11.94], [0.17, 10.54, 11.96], [-1.35, 7.88, 12.08], [-2.73, 10.5, 11.98], [0.17, 3.48, 12.87], [7.44, 0.83, 12.95], [-1.32, 6.16, 13.1], [5.91, 3.5, 12.98], [4.56, 0.88, 13.16], [5.96, 8.76, 13.06], [4.51, 6.2, 12.93], [3.04, 3.58, 13.07], [1.55, 0.85, 13.11], [4.54, 11.41, 12.97], [3.06, 8.74, 13.03], [1.5, 6.12, 13.01], [1.58, 11.38, 13.14], [0.1, 8.82, 12.93], [-1.28, 11.5, 12.91], [7.43, 4.35, 14.25], [6.0, 1.76, 14.27], [5.94, 7.02, 14.31], [4.51, 4.4, 14.25], [3.06, 1.74, 14.34], [4.5, 9.64, 14.32], [3.02, 7.01, 14.29], [1.55, 4.35, 14.27], [0.11, 1.74, 14.28], [3.07, 12.25, 14.31], [1.57, 9.62, 14.35], [0.13, 7.01, 14.32], [0.11, 12.25, 14.33], [-1.32, 9.65, 14.32], [-2.78, 12.24, 14.3], [0.12, 5.22, 15.53], [7.42, 2.64, 15.43], [-1.32, 7.9, 15.53], [5.95, 5.27, 15.47], [4.51, 2.62, 15.52], [-2.79, 10.5, 15.55], [4.49, 7.88, 15.54], [3.05, 5.27, 15.48], [1.6, 2.61, 15.5], [8.87, -0.06, 15.55], [3.07, 10.49, 15.58], [1.57, 7.9, 15.54], [6.01, 0.01, 15.51], [0.11, 10.52, 15.53], [3.04, -0.01, 15.52], [-1.32, 6.13, 16.7], [5.98, 3.5, 16.68], [5.97, 8.78, 16.76], [4.49, 6.11, 16.71], [3.03, 3.5, 16.72], [4.51, 11.36, 16.81], [3.03, 8.73, 16.8], [1.56, 6.13, 16.74], [0.11, 3.5, 16.69], [7.44, 0.86, 16.71], [1.62, 11.38, 16.75], [0.11, 8.79, 16.79], [4.51, 0.9, 16.72], [-1.36, 11.38, 16.76], [1.59, 0.86, 16.74], [4.81, 10.55, 0.63], [0.27, 1.77, 0.3], [0.4, 6.2, 0.63], [0.45, 10.61, 0.64], [4.82, 1.87, 0.51], [4.81, 6.24, 0.67], [-0.83, 12.78, 1.56], [3.58, 4.0, 1.54], [3.56, 8.41, 1.59], [3.53, 12.78, 1.53], [-0.86, 3.95, 1.54], [-0.84, 8.38, 1.57], [1.32, 0.55, 2.79], [1.33, 4.9, 2.8], [1.34, 9.33, 2.84], [5.72, 0.55, 2.78], [5.73, 4.9, 2.78], [5.72, 9.3, 2.84], [-1.77, 11.49, 3.75], [2.6, 2.7, 3.68], [2.6, 7.12, 3.72], [2.61, 11.5, 3.73], [6.99, 2.7, 3.7], [-1.77, 7.1, 3.72], [4.78, 10.58, 5.02], [0.41, 1.8, 4.97], [0.4, 6.2, 4.98], [0.41, 10.6, 5.02], [4.8, 1.8, 4.99], [4.78, 6.18, 4.98], [-0.85, 12.74, 5.95], [3.52, 3.94, 5.85], [3.5, 8.39, 5.92], [3.53, 12.74, 5.93], [-0.87, 3.98, 5.89], [-0.85, 8.39, 5.94], [1.39, 0.54, 7.15], [1.3, 4.94, 7.1], [1.33, 9.34, 7.2], [5.77, 0.5, 7.16], [5.73, 4.9, 7.1], [5.75, 9.27, 7.18], [-1.75, 11.37, 8.15], [3.34, 3.27, 9.2], [2.55, 7.1, 8.16], [2.51, 11.52, 8.41], [7.01, 2.72, 8.1], [-1.78, 7.04, 8.06], [4.75, 10.51, 9.23], [0.47, 1.85, 9.21], [0.45, 6.11, 9.33], [0.38, 10.42, 9.97], [5.01, 1.62, 9.33], [4.76, 6.09, 9.17], [-1.02, 12.69, 10.2], [3.62, 8.06, 10.31], [3.74, 12.81, 10.37], [-0.71, 4.01, 10.39], [-1.1, 8.09, 10.26]]}, "notes_on_the_results": {"doubts": ["For the Co vacancy, at the interface: in r²SCAN, the cell without the defect is magnetic, which may be an artefact.", "For the Co vacancy, at the interface: the final single point at its lowest form is magnetic, which lowers it by 0.67 eV in r²SCAN, and it wasn't relaxed in that state.", "For the Co vacancy, at the interface: the final single point at its highest point along [100] is magnetic, which lowers it by 0.56 eV in r²SCAN, and it wasn't relaxed in that state.", "For the Co vacancy, at the interface: the final single point at its highest point along [010] is magnetic, which lowers it by 0.67 eV in r²SCAN, and it wasn't relaxed in that state.", "For the Co vacancy, in the perfect crystal: the final single point at its highest point in any direction may be in another electronic state than the one that was relaxed, or differ by its mesh. Its largest force is 0.56 eV/Å.", "r²SCAN gives CoSi moments here that are probably that functional's error, and which have moved its values at such interfaces by up to about 30%. So the other methods are the better guide."]}, "run_times": ["search for forms and paths on the learned potential PET-OMAT (248 atoms): 10,629 s on 16 vCPUs (AMD EPYC).", "r²SCAN relaxations of forms, paths and saddles in the DFT code, 41 runs (248 atoms): 331 to 6,504 s each on 16 vCPUs (AMD EPYC, Intel Xeon).", "search for forms and paths on the learned potential PET-OMAT, 10 runs (127 to 248 atoms): 3 to 2,666 s each on 8 vCPUs (AMD EPYC, Intel Xeon).", "r²SCAN single point, with a search for lower electronic states, in the DFT code, 18 runs (248 atoms): 3,954 to 14,226 s each on 32 vCPUs (AMD EPYC, AMD EPYC 9755, Intel Xeon).", "r²SCAN single point, with a search for lower electronic states, in the DFT code, 8 runs (127 to 248 atoms): 47 to 684 s each on one H100.", "PBEsol stresses of the perfect crystal, for its lattice, in the DFT code (8 atoms): 11 s on 16 vCPUs (AMD EPYC).", "PBEsol single point, with a search for lower electronic states, in the DFT code, 7 runs (127 to 249 atoms): 22 to 42 s each on one H100.", "RPBE stresses of the perfect crystal, for its lattice, in the DFT code (8 atoms): 11 s on 16 vCPUs (AMD EPYC).", "RPBE single point, with a search for lower electronic states, in the DFT code, 5 runs (127 to 248 atoms): 29 to 89 s each on one H100.", "r²SCAN single point, with a search for lower electronic states, in the DFT code, 4 runs (127 to 249 atoms): 32 to 430 s each on one H200.", "RPBE single point, with a search for lower electronic states, in the DFT code, 3 runs (127 to 249 atoms): 22 to 133 s each on one H200.", "r²SCAN relaxations of forms, paths and saddles in the DFT code, 6 runs (127 atoms): 234 to 643 s each on 8 vCPUs (AMD EPYC).", "PBEsol single point, with a search for lower electronic states, in the DFT code (128 atoms): 23 s on one H200."]}